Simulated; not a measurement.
{"material": "Im-3m Fe(111) on Fm-3m BaTe(100)", "family": "metals on semiconductors and insulators", "design": {"substrate": "BaTe", "film": "Fe", "fit": 1}, "method": "One abrupt interface between two stoichiometric slabs in vacuum, at 0 K, with the film strained to the substrate. Each crystal was relaxed beforehand in r²SCAN+rVV10 in VASP. The learned potential PET-MAD ranked its faces and endings, and with D3 chose the arrangement, and but for a ferromagnet set the film's thinning and inner displacements and each slab's far face, which DFT holds as they are. r²SCAN+rVV10 in our DFT code (PAW, 480 eV, dipole correction) relaxed up to 6 Å on each side of the interface, and the same atoms of each slab alone, for up to three pairs of endings. The values are those of the pair with the highest work of separation less what its two cuts cost in the potential. Band edges are those of the unstrained bulk crystals in HSE06, plus any spin–orbit shift from r²SCAN in VASP, lined up by the atoms' potentials in each slab's middle, and followed to the interface along any field there.", "check_against_measurements": {"summary": "The barriers were compared with published measurements on 249 pairs, whatever face was measured and with a pair's two barriers related by its measured gap, and were 0.45 eV off for electrons and 0.53 for holes (root mean square), with the largest misses on wide gaps. Their differences between two substrates under one metal beat predicting none, though for electrons only narrowly without the gaps of over 5 eV, but those between two metals on one substrate didn't: they were 0.44 eV off against 0.38, though 70% of those measured at 0.2 eV or more had the right sign. The works were compared with those of 62 pairs, mostly from liquid drops on ceramics or glass and then raised by 28% (the median by which the solid metals' calculated surface energies exceed their liquids' measured surface tensions), and were 0.76 J/m² too high on average, most of all on nitrides, SiC and diamond, and their differences were worse than predicting none (1.04 against 0.54 J/m²). The dipole is unchecked. Where two metals' barriers were calculated to differ by 0.65 eV or more, the measured difference was typically a third of that, so a ranking of metals is the calculation's, and may not hold in real contacts. The 25 electron barriers that were calculated at 0.6 eV or less, with 1.5 eV or more for holes, were 0.5 eV too low on average. About a fifth of the library was added after this comparison: most of its magnets, ordered alloys and semimetals, every crystal of over 24 atoms, and those with Pr, Nd or a noble gas. Eleven electron barriers with those metals, seven of them Cr's, were then 0.77 eV off, or 0.43 without Cr on BN, which was 2.2 eV too low. Three more were stopped unfinished.", "properties": {"electron barrier": {"bar": "missed, with an error in a change of substrate of 0.63 eV, against a bar of 0.40 and 1.31 for predicting no change", "least_change_taken_as_resolved": "0.65 eV"}, "hole barrier": {"bar": "missed, with an error in a change of substrate of 0.80 eV, against a bar of 0.40 and 1.71 for predicting no change", "least_change_taken_as_resolved": "0.8 eV"}}, "failed": {"a barrier's change between two metals on one substrate": "an error of 0.44 eV, against a bar of 0.40 and 0.38 for predicting no change", "work of separation": "an error in a change of 1.04 J/m², against a bar of 0.45 and 0.54 for predicting no change"}}, "known_limit": "Against measurements of liquid metals on crystals with a gap, this method's works of separation did worse than predicting no change. They are those of ideal, clean faces, and can be many times the measured ones, above all on diamond, SiC and nitrides. Our DFT code often warns that a k-mesh, which is shifted off Γ, lacks the crystal's symmetry. For 107 bulk crystals with that warning, the HSE06 gaps were within 0.1 eV of VASP's. Its effect on the slabs is untested.", "warnings": ["Nothing tests whether the two crystals would react, or whether this interface could be grown. Other faces, endings or oxygen contents can give very different values."], "substrate": {"formula": "BaTe", "space_group": "Fm-3m", "lattice_lengths_A": [7.02, 7.02, 7.02], "face": "(100)", "cells_in_the_ending": 1, "outer_planes_before_relaxing": "BaTe, BaTe at 3.5 Å", "hse06_gap_eV": 2.04, "spin_orbit_coupling_included": true, "bare_ionisation_energy_eV": 4.57, "bare_electron_affinity_eV": 2.53}, "film": {"formula": "Fe", "space_group": "Im-3m", "lattice_lengths_A": [2.855, 2.855, 2.855], "face": "(111)", "cells_in_the_ending": 1, "outer_planes_before_relaxing": "Fe, Fe at 0.8 Å, Fe at 1.6 Å, Fe at 2.5 Å", "bare_work_function_eV": 3.91}, "fit": "5 cells of Fe(111) on 3 of BaTe(100), with [1-21] along [001], in 73.9 Å² and 106 atoms; the film is strained by +4.3% and +0.4% in the plane and −2.6% along its normal", "values": {"electron_barrier_eV": 0.21, "hole_barrier_eV": 1.83, "work_of_separation_J_per_m2": 1.07, "shortest_distance_across_A": 2.74, "interface_dipole_eV": 1.17}, "standard_errors": {}, "definitions": {"electron_barrier_eV": "The substrate's conduction edge less the Fermi level.", "hole_barrier_eV": "The Fermi level less the substrate's valence edge.", "work_of_separation_J_per_m2": "The energy to part the interface into two relaxed slabs, with the film still strained.", "shortest_distance_across_A": "The shortest distance between an atom of the substrate and one of the film.", "interface_dipole_eV": "How far joining raises the film's levels against the substrate's, from where a common vacuum level puts them."}, "search": ["the learned potential PET-MAD, with D3's dispersion, relaxed 32 placings, and has a work of separation of 1.10 J/m² for this one", "BaTe ends, before relaxing and in one cell of its face, in BaTe, BaTe at 3.5 Å", "the potential has no spin, and was given Cr in place of Fe", "in the search, ferromagnetic Fe kept its bulk's structure throughout"], "other_endings": [], "bonding": "shortest distance across 2.74 Å (Fe–Te, the film's atom first); contacts within 1.17 times their covalent radii and 0.7 Å of both atoms' shortest: Fe–Te 8.1 per nm² at 2.74–3.04 Å, Fe–Ba 16.2 per nm² at 3.07–3.74 Å", "structure": {"cell_A": [[4.964, 4.964, 0.0], [-9.928, 4.964, 0.0], [0.0, 0.0, 44.8]], "symbols": "Ba Te Ba Te Ba Te Ba Te Ba Te Ba Te Ba Te Ba Te Ba Te Ba Te Ba Te Ba Te Ba Te Ba Te Ba Te Ba Te Ba Te Ba Te Fe Fe Fe Fe Fe Fe Fe Fe Fe Fe Fe Fe Fe Fe Fe Fe Fe Fe Fe Fe Fe Fe Fe Fe Fe Fe Fe Fe Fe Fe Fe Fe Fe Fe Fe Fe Fe Fe Fe Fe Fe Fe Fe Fe Fe Fe Fe Fe Fe Fe Fe Fe Fe Fe Fe Fe Fe Fe Fe Fe Fe Fe Fe Fe Fe Fe Fe Fe Fe Fe", "substrate_atoms": 36, "positions_from_the_learned_potential_A": [[-2.48, 7.45, 7.31], [-4.96, 4.97, 7.23], [-4.96, 4.97, 10.71], [-2.48, 7.45, 10.73], [-2.48, 7.45, 14.23], [-4.96, 4.96, 14.23], [-4.96, 4.96, 17.74], [-2.48, 7.45, 17.74], [-2.5, 7.44, 21.22], [-4.97, 4.95, 21.23], [-4.99, 4.85, 24.6], [-2.62, 7.43, 25.01], [-7.44, 7.45, 7.31], [0.0, 0.0, 7.23], [-9.92, 4.97, 10.71], [2.49, 2.49, 10.73], [2.48, 2.48, 14.23], [0.0, 0.0, 14.23], [0.0, 0.0, 17.74], [2.48, 2.48, 17.74], [-7.43, 7.45, 21.2], [-9.92, 4.97, 21.27], [-4.98, 9.88, 24.68], [-7.37, 7.49, 25.19], [-2.48, 2.49, 7.31], [0.0, 4.97, 7.23], [0.01, 4.97, 10.71], [-2.48, 2.49, 10.73], [-2.48, 2.48, 14.23], [0.0, 4.96, 14.23], [0.0, 4.96, 17.74], [-2.48, 2.48, 17.74], [-2.48, 2.45, 21.22], [-0.01, 4.95, 21.23], [-0.08, 4.9, 24.6], [-2.48, 2.3, 25.01], [-4.18, 4.73, 37.57], [-5.83, 3.08, 36.77], [-6.5, 5.39, 35.96], [-4.18, 4.73, 35.16], [-5.83, 3.08, 34.36], [-6.5, 5.39, 33.55], [-4.18, 4.73, 32.75], [-5.83, 3.08, 31.95], [-6.5, 5.39, 31.15], [-4.18, 4.73, 30.34], [-5.83, 3.08, 29.54], [-6.5, 5.39, 28.74], [-4.18, 4.73, 27.94], [-5.83, 3.08, 27.13], [-7.16, 7.71, 37.57], [-8.81, 6.05, 36.77], [0.46, 3.41, 35.96], [-7.16, 7.71, 35.16], [-8.81, 6.05, 34.36], [0.46, 3.41, 33.55], [-7.16, 7.71, 32.75], [-8.81, 6.05, 31.95], [0.46, 3.41, 31.15], [-7.16, 7.71, 30.34], [-8.81, 6.05, 29.54], [0.46, 3.41, 28.74], [-7.16, 7.71, 27.94], [-8.81, 6.05, 27.13], [-3.19, 8.7, 37.57], [-4.84, 7.05, 36.77], [-5.5, 9.36, 35.96], [-3.19, 8.7, 35.16], [-4.84, 7.05, 34.36], [-5.5, 9.36, 33.55], [-3.19, 8.7, 32.75], [-4.84, 7.05, 31.95], [-5.5, 9.36, 31.15], [-3.19, 8.7, 30.34], [-4.84, 7.05, 29.54], [-5.5, 9.36, 28.74], [-3.19, 8.7, 27.94], [-4.84, 7.05, 27.13], [-0.21, 5.72, 37.57], [-1.86, 4.07, 36.77], [-2.52, 6.39, 35.96], [-0.21, 5.72, 35.16], [-1.86, 4.07, 34.36], [-2.52, 6.39, 33.55], [-0.21, 5.72, 32.75], [-1.86, 4.07, 31.95], [-2.52, 6.39, 31.15], [-0.21, 5.72, 30.34], [-1.86, 4.07, 29.54], [-2.52, 6.39, 28.74], [-0.21, 5.72, 27.94], [-1.86, 4.07, 27.13], [-1.2, 1.75, 37.57], [2.11, 5.06, 36.77], [-3.52, 2.41, 35.96], [-1.2, 1.75, 35.16], [2.11, 5.06, 34.36], [-3.52, 2.41, 33.55], [-1.2, 1.75, 32.75], [2.11, 5.06, 31.95], [-3.52, 2.41, 31.15], [-1.2, 1.75, 30.34], [2.11, 5.06, 29.54], [-3.52, 2.41, 28.74], [-1.2, 1.75, 27.94], [2.11, 5.06, 27.13]], "relaxed_positions_A": [[-2.48, 7.45, 7.31], [-4.96, 4.97, 7.23], [-4.96, 4.97, 10.71], [-2.48, 7.45, 10.73], [-2.48, 7.45, 14.23], [-4.96, 4.96, 14.23], [-4.96, 4.96, 17.74], [-2.48, 7.45, 17.74], [-2.52, 7.42, 21.28], [-4.99, 4.92, 21.25], [-5.06, 4.85, 24.72], [-2.62, 7.4, 24.92], [-7.44, 7.45, 7.31], [0.0, 0.0, 7.23], [-9.92, 4.97, 10.71], [2.49, 2.49, 10.73], [2.48, 2.48, 14.23], [0.0, 0.0, 14.23], [0.0, 0.0, 17.74], [2.48, 2.48, 17.74], [-7.49, 7.39, 21.29], [-9.98, 4.91, 21.26], [-5.09, 9.79, 24.78], [-7.52, 7.36, 24.93], [-2.48, 2.49, 7.31], [0.0, 4.97, 7.23], [0.01, 4.97, 10.71], [-2.48, 2.49, 10.73], [-2.48, 2.48, 14.23], [0.0, 4.96, 14.23], [0.0, 4.96, 17.74], [-2.48, 2.48, 17.74], [-2.5, 2.43, 21.28], [-0.03, 4.93, 21.25], [-0.1, 4.85, 24.72], [-2.51, 2.33, 24.93], [-4.1, 4.81, 37.49], [-5.76, 3.15, 36.69], [-6.42, 5.47, 35.89], [-4.1, 4.81, 35.08], [-5.76, 3.15, 34.28], [-6.42, 5.47, 33.48], [-4.1, 4.81, 32.68], [-5.77, 3.14, 31.87], [-6.45, 5.46, 31.05], [-4.16, 4.77, 30.26], [-5.85, 3.08, 29.44], [-6.5, 5.47, 28.53], [-4.31, 4.68, 27.91], [-5.94, 2.83, 27.13], [-7.08, 7.79, 37.49], [-8.74, 6.13, 36.69], [0.53, 3.48, 35.89], [-7.08, 7.79, 35.08], [-8.74, 6.13, 34.28], [0.53, 3.48, 33.48], [-7.08, 7.79, 32.68], [-8.75, 6.12, 31.87], [0.52, 3.45, 31.05], [-7.09, 7.78, 30.22], [-8.75, 6.12, 29.44], [0.53, 3.4, 28.53], [-7.02, 7.84, 27.73], [-8.66, 6.21, 27.15], [-3.11, 8.78, 37.49], [-4.77, 7.13, 36.69], [-5.43, 9.44, 35.89], [-3.11, 8.78, 35.08], [-4.77, 7.13, 34.28], [-5.43, 9.44, 33.48], [-3.11, 8.78, 32.68], [-4.78, 7.12, 31.86], [-5.44, 9.43, 31.04], [-3.15, 8.76, 30.24], [-4.81, 7.11, 29.41], [-5.41, 9.46, 28.47], [-3.13, 8.76, 27.8], [-4.68, 7.04, 27.12], [-0.13, 5.8, 37.49], [-1.79, 4.15, 36.69], [-2.45, 6.46, 35.89], [-0.13, 5.8, 35.08], [-1.79, 4.15, 34.28], [-2.45, 6.46, 33.48], [-0.13, 5.8, 32.68], [-1.8, 4.13, 31.87], [-2.48, 6.44, 31.04], [-0.18, 5.74, 30.26], [-1.86, 4.06, 29.44], [-2.55, 6.35, 28.52], [-0.26, 5.6, 27.91], [-2.11, 3.97, 27.13], [-1.13, 1.83, 37.49], [2.18, 5.14, 36.69], [-3.44, 2.49, 35.89], [-1.13, 1.83, 35.08], [2.18, 5.14, 34.28], [-3.44, 2.49, 33.48], [-1.13, 1.83, 32.68], [2.18, 5.13, 31.86], [-3.46, 2.46, 31.04], [-1.15, 1.79, 30.24], [2.17, 5.09, 29.41], [-3.56, 2.39, 28.52], [-1.15, 1.81, 27.8], [2.11, 5.21, 27.12]], "largest_force_eV_per_A": 0.035}, "run_times": ["structure search with the learned potential PET-MAD and D3 (106 atoms): 88 s on 16 vCPUs (AMD EPYC).", "r²SCAN+rVV10 potentials and edges of a bulk crystal in our DFT code (2 atoms): 9 s on 16 vCPUs (AMD EPYC).", "HSE06 band edges of a bulk crystal in our DFT code (2 atoms): 9 s on 16 vCPUs (AMD EPYC).", "r²SCAN+rVV10 relaxation of a slab in our DFT code, 4 runs (36 to 106 atoms): 22 to 3,663 s each on 16 vCPUs (AMD EPYC).", "r²SCAN+rVV10 single point of a slab in our DFT code (106 atoms): 717 s on 60 vCPUs (AMD EPYC).", "r²SCAN+rVV10 single point of a slab in our DFT code, 2 runs (36 to 70 atoms): 38 to 160 s each on 16 vCPUs (AMD EPYC)."]}